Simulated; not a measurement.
{"series": "Adsorption of the compounds MCp2 on Si₀.₅Ge₀.₅(100)-(2×1), with one Cl on each dimer atom", "what_changes": "the central atom M", "about": "These values are gathered from the members' own records, and the series may have further members that aren't given here. A pair of members is compared in the methods that have both. The methods disagree on it if two put it in opposite orders, each by more than any stated margin, and it's otherwise too close to tell if one is within that margin. Signs are counted likewise. A percentage is null where the mean size is within the margin. Agreement between methods doesn't show that they're right.", "quantities": [{"quantity": "adsorption energy, in eV", "methods_and_checks": ["Plane-wave PAW DFT, with one adsorbate in a periodic slab's cell. A learned potential proposed the poses, r²SCAN+rVV10 relaxed the best, and the other functionals took its lowest structure, which they relaxed again on metals and left as it was elsewhere, so another form may be lower in them. Each value is for the lowest structure found in which the adsorbate stays whole, counted from the clean slab and the free adsorbate, and is negative for binding. A member that reacted in every start, or in effect in its lowest structure, is missing. Reactions weren't searched for and no barrier was calculated, so a member with no remark on a lower product may be only metastable too. Members can also differ in their cell, as each one's coverage shows, and unlike surfaces in their slab's thickness and in how fully they're ended."], "members": [{"member": "MgCp2", "note": "0.8 per nm²; no bond to the surface; the search also met a lower product of a reaction, at -0.60 eV in r²SCAN+rVV10; its class is unchecked against measurements", "r²SCAN+rVV10": -0.5, "rev-vdW-DF2": -0.43, "RPBE-D3": -0.42, "HSE06-D3": -0.52, "ωB97M-V": -0.55}, {"member": "CoCp2", "note": "0.8 per nm²; no bond to the surface; its class is unchecked against measurements; its own record has a doubt", "r²SCAN+rVV10": -0.99, "rev-vdW-DF2": -1.01, "RPBE-D3": -0.93, "HSE06-D3": -0.64}, {"member": "RuCp2", "note": "0.8 per nm²; no bond to the surface; its class is unchecked against measurements; its own record has a doubt", "r²SCAN+rVV10": -0.57, "rev-vdW-DF2": -0.48, "RPBE-D3": -0.49, "HSE06-D3": -0.56}], "agreement": {"margin": 0.05, "all methods": {"on_each_member's_sign": {"agree": 3, "disagree": 0}, "on_each_pair's_order": {"agree": 2, "disagree": 0, "too_close_to_tell": 1}}, "rev-vdW-DF2 against r²SCAN+rVV10": {"on_each_member's_sign": {"agree": 3, "disagree": 0}, "on_each_pair's_order": {"agree": 2, "disagree": 0, "too_close_to_tell": 1}, "mean_difference": 0.0467, "mean_absolute_difference_as_percent_of_the_mean_size": 8.7, "mean_absolute_difference_in_changes_between_members_as_percent_of_their_mean_size": 22.4}, "RPBE-D3 against r²SCAN+rVV10": {"on_each_member's_sign": {"agree": 3, "disagree": 0}, "on_each_pair's_order": {"agree": 3, "disagree": 0}, "mean_difference": 0.0733, "mean_absolute_difference_as_percent_of_the_mean_size": 10.7, "mean_absolute_difference_in_changes_between_members_as_percent_of_their_mean_size": 4.1}, "HSE06-D3 against r²SCAN+rVV10": {"on_each_member's_sign": {"agree": 3, "disagree": 0}, "on_each_pair's_order": {"agree": 2, "disagree": 0, "too_close_to_tell": 1}, "mean_difference": 0.113, "mean_absolute_difference_as_percent_of_the_mean_size": 18.4, "mean_absolute_difference_in_changes_between_members_as_percent_of_their_mean_size": 75.5}}}]}